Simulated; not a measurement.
{"property": "energy of slip along a plane", "host": "AuSn", "host_structure": "NiAs-type", "slip": "slip by [0 0 0 1] on (1 1 -2 0)", "series": ["The slip by [0 0 0 1] on (1 1 -2 0) in NiAs-type crystals", "Slip in NiAs-type AuSn"], "definition": "It's the generalised stacking-fault energy: the excess over the perfect crystal, for each unit of area, as the crystal above a plane slips on that below. Its highest value is the unstable fault energy, and isn't a dislocation's Peierls barrier. On the straight path the atoms and the cell relax only along the normal. Its second half mirrors its first. On the free path they also relax sideways, at right angles to the vector. No atom relaxes along the vector, and the plane keeps its smallest cell, so a lower route may exist. This slip was chosen for its wide gap and short vector, and needn't be one that the crystal uses. Where the plane has unlike gaps between its layers of atoms, the curve is for one of them, which the structure shows.", "method": "r²SCAN, with plane waves and PAW, in a leaning periodic cell of 40 atoms with no vacuum, and one slip plane in its 22 Å. The learned potential PET-MAD mapped 187 shifts, up to 2.0 Å to either side of the straight path. Its lowest route gave the free path's starts. The plane waves faded out smoothly about a cutoff of 420 eV, with Gaussian smearing of 0.2 eV, and energies are taken to zero width. It was relaxed on 6×5×2 k-points, and its energy is on 10×8×2. The DFT code's search for lower electronic states ran on each final structure, on the coarser mesh, and included magnetic ones. PBEsol, RPBE and LDA repeated the highest points as single points on r²SCAN's structures, at 330, 330 and 330 eV. The structures were scaled by 0.993 for PBEsol, 1.023 for RPBE and 0.985 for LDA, which brings the pure host to that functional's own volume. There is no spin–orbit coupling, and no vibration or temperature. Neighbours are listed out to 3.47 Å, or to 1.22 times the nearest one's distance if that is more.", "known_errors": "The energy of slip hasn't been checked against measurements. Cells half as long again moved six curves' tops by 0.3% on average. A search on a wider grid, with about four times the points, found no lower unbroken path for any of 20 curves drawn at random.", "geometry_r2SCAN": {"vector_in_the_printed_cells_ang": [-5.607, 0.0, 0.0], "its_length_ang": 5.607, "gap_between_the_atomic_planes_ang": 2.177}, "straight_path": {"highest_energy_mJ_per_m2": {"r2SCAN": 527, "PBEsol": 516, "RPBE": 379, "LDA": 570}, "agreement": "The methods agree on the sign. They span 191, or 38% of their mean size.", "its_share_of_the_vector": 0.46, "steepest_slope_r2SCAN_GPa": 3.48, "curve_r2SCAN": {"share_of_the_vector": [0.062, 0.125, 0.188, 0.25, 0.312, 0.375, 0.438, 0.46, 0.5], "energy_mJ_per_m2": [67.6, 186, 288, 371, 440, 496, 525, 527, 525], "restoring_stress_GPa": [3.23, 3.18, 2.56, 2.13, 1.81, 1.27, 0.34, 0.06, 0.0], "expansion_along_the_normal_ang": [0.05, 0.13, 0.2, 0.24, 0.27, 0.27, 0.24, 0.22, 0.21], "shortest_distance_across_the_plane_ang": ["Au–Sn 2.78", "Au–Sn 2.77", "Au–Sn 2.79", "Sn–Au 2.81", "Au–Sn 2.84", "Au–Sn 2.88", "Au–Sn 2.92", "Au–Sn 2.94", "Sn–Sn 3.02"]}, "at_the_highest_point_r2SCAN": {"on_the_coarser_mesh_mJ_per_m2": 524, "nearest_inequivalent_atoms": [{"element": "Au", "height_ang": -3.34, "neighbours_ang": "2 Au at 2.803, 2 Sn at 2.834, 2 Sn at 2.860, 2 Sn at 2.893", "bader_charge_e": -0.68}, {"element": "Sn", "height_ang": -3.05, "neighbours_ang": "2 Au at 2.893, 2 Au at 2.914, 2 Au at 2.923", "bader_charge_e": 0.65}, {"element": "Sn", "height_ang": -1.19, "neighbours_ang": "2 Au at 2.860, 2 Au at 2.902, 1 Au at 2.940, 1 Sn at 3.038, 1 Au at 3.147", "bader_charge_e": 0.6}, {"element": "Au", "height_ang": -0.82, "neighbours_ang": "2 Au at 2.803, 2 Sn at 2.902, 2 Sn at 2.923, 1 Sn at 2.940, 1 Sn at 3.147", "bader_charge_e": -0.59}, {"element": "Au", "height_ang": 1.19, "neighbours_ang": "2 Au at 2.803, 2 Sn at 2.902, 2 Sn at 2.923, 1 Sn at 2.940, 1 Sn at 3.147", "bader_charge_e": -0.59}, {"element": "Sn", "height_ang": 1.57, "neighbours_ang": "2 Au at 2.860, 2 Au at 2.902, 1 Au at 2.940, 1 Sn at 3.038, 1 Au at 3.147", "bader_charge_e": 0.6}], "cell_ang": [[5.607, 0.0, 0.0], [0.0, 7.542, 0.0], [-2.579, 0.0, 21.996]], "atoms_ang": ["Au 0.000 3.771 1.061", "Au 2.803 3.771 1.061", "Sn 4.205 1.257 0.935", "Sn 1.402 6.285 0.935", "Au 0.000 0.000 3.093", "Au 2.803 0.000 3.093", "Sn 4.205 5.028 3.238", "Sn 1.402 2.514 3.238", "Au 0.000 3.771 5.441", "Au 2.803 3.771 5.441", "Sn 4.205 1.257 5.256", "Sn 1.402 6.285 5.256", "Au 0.000 0.000 7.374", "Au 2.803 0.000 7.374", "Sn 4.205 5.028 7.664", "Sn 1.402 2.514 7.664", "Au 0.000 3.771 9.901", "Au 2.803 3.771 9.901", "Sn 4.205 1.257 9.526", "Sn 1.402 6.285 9.526", "Au 3.028 0.000 11.909", "Au 0.224 0.000 11.909", "Sn 1.626 5.028 12.283", "Sn -1.177 2.514 12.283", "Au 3.028 3.771 14.436", "Au 0.224 3.771 14.436", "Sn 1.626 1.257 14.146", "Sn -1.177 6.285 14.146", "Au 3.028 0.000 16.369", "Au 0.224 0.000 16.369", "Sn 1.626 5.028 16.554", "Sn -1.177 2.514 16.554", "Au 3.028 3.771 18.717", "Au 0.224 3.771 18.717", "Sn 1.626 1.257 18.572", "Sn -1.177 6.285 18.572", "Au 3.028 0.000 20.749", "Au 0.224 0.000 20.749", "Sn 1.626 5.028 20.874", "Sn -1.177 2.514 20.874"]}}, "free_path": {"highest_energy_mJ_per_m2": {"r2SCAN": 494, "PBEsol": 486, "RPBE": 356, "LDA": 536}, "agreement": "The methods agree on the sign. They span 180, or 38% of their mean size.", "its_share_of_the_vector": 0.44, "curve_r2SCAN": {"share_of_the_vector": [0.062, 0.125, 0.188, 0.25, 0.312, 0.375, 0.438, 0.5, 0.562, 0.625, 0.688, 0.75, 0.812, 0.875, 0.938], "energy_mJ_per_m2": [56.1, 176, 285, 368, 433, 481, 494, 484, 494, 481, 433, 368, 285, 176, 56.2], "restoring_stress_GPa": [2.9, 3.38, 2.64, 2.05, 1.66, 0.96, -0.22, -0.01, 0.19, -0.97, -1.66, -2.04, -2.62, -3.38, -2.9], "expansion_along_the_normal_ang": [0.02, 0.09, 0.17, 0.24, 0.28, 0.3, 0.27, 0.25, 0.28, 0.3, 0.28, 0.24, 0.17, 0.09, 0.02], "move_to_the_side_ang": [0.0, 0.0, 0.0, 0.0, 0.0, 0.0, 0.0, 0.0, 0.0, 0.0, 0.0, 0.0, 0.0, 0.0, 0.0], "shortest_distance_across_the_plane_ang": ["Au–Sn 2.79", "Au–Sn 2.78", "Sn–Au 2.80", "Sn–Au 2.81", "Sn–Au 2.83", "Sn–Au 2.84", "Au–Sn 2.86", "Au–Sn 2.96", "Au–Sn 2.87", "Sn–Au 2.85", "Sn–Au 2.83", "Sn–Au 2.81", "Sn–Au 2.80", "Sn–Au 2.78", "Sn–Au 2.79"]}, "at_the_highest_point_r2SCAN": {"on_the_coarser_mesh_mJ_per_m2": 492, "nearest_inequivalent_atoms": [{"element": "Sn", "height_ang": -1.21, "neighbours_ang": "1 Au at 2.855, 1 Au at 2.860, 1 Au at 2.865, 1 Au at 2.975, 1 Au at 3.024, 1 Sn at 3.081, 1 Au at 3.205", "bader_charge_e": 0.59}, {"element": "Au", "height_ang": -0.98, "neighbours_ang": "2 Au at 2.804, 2 Sn at 2.867, 1 Sn at 2.891, 1 Sn at 2.975, 1 Sn at 3.023, 1 Sn at 3.215", "bader_charge_e": -0.59}, {"element": "Au", "height_ang": -0.98, "neighbours_ang": "2 Au at 2.804, 1 Sn at 2.866, 1 Sn at 2.872, 1 Sn at 2.896, 1 Sn at 2.974, 1 Sn at 3.024, 1 Sn at 3.204", "bader_charge_e": -0.59}, {"element": "Au", "height_ang": 1.21, "neighbours_ang": "2 Au at 2.804, 1 Sn at 2.867, 1 Sn at 2.872, 1 Sn at 2.895, 1 Sn at 2.974, 1 Sn at 3.024, 1 Sn at 3.205", "bader_charge_e": -0.59}, {"element": "Au", "height_ang": 1.22, "neighbours_ang": "2 Au at 2.804, 2 Sn at 2.867, 1 Sn at 2.892, 1 Sn at 2.975, 1 Sn at 3.022, 1 Sn at 3.214", "bader_charge_e": -0.59}, {"element": "Sn", "height_ang": 1.44, "neighbours_ang": "1 Au at 2.855, 1 Au at 2.860, 1 Au at 2.865, 1 Au at 2.975, 1 Au at 3.024, 1 Sn at 3.081, 1 Au at 3.204", "bader_charge_e": 0.59}], "cell_ang": [[5.607, 0.0, 0.0], [0.0, 7.542, 0.0], [-2.453, 0.003, 22.045]], "atoms_ang": ["Au 0.000 3.771 1.013", "Au 2.803 3.770 1.013", "Sn 4.205 1.261 0.924", "Sn 1.402 6.280 0.923", "Au 0.000 0.000 3.085", "Au 2.803 -0.001 3.085", "Sn 4.205 5.027 3.191", "Sn 1.402 2.514 3.191", "Au 0.000 3.775 5.387", "Au 2.803 3.765 5.388", "Sn 4.205 1.278 5.243", "Sn 1.402 6.263 5.243", "Au 0.000 0.006 7.353", "Au 2.803 -0.007 7.354", "Sn 4.205 5.001 7.608", "Sn 1.402 2.540 7.608", "Au 0.000 3.742 9.802", "Au 2.803 3.797 9.808", "Sn 4.205 1.129 9.573", "Sn 1.402 6.410 9.571", "Au 3.154 0.031 12.002", "Au 0.350 -0.023 11.997", "Sn 1.752 4.906 12.233", "Sn -1.051 2.646 12.231", "Au 3.154 3.767 14.451", "Au 0.350 3.781 14.450", "Sn 1.752 1.234 14.196", "Sn -1.051 6.314 14.195", "Au 3.154 -0.002 16.417", "Au 0.350 0.008 16.416", "Sn 1.752 5.052 16.561", "Sn -1.051 2.496 16.561", "Au 3.154 3.774 18.719", "Au 0.350 3.774 18.719", "Sn 1.752 1.260 18.613", "Sn -1.051 6.288 18.613", "Au 3.154 0.002 20.790", "Au 0.350 0.004 20.790", "Sn 1.752 5.035 20.880", "Sn -1.051 2.513 20.880"]}}, "perfect_crystal_r2SCAN": {"space_group": "P6_3/mmc (194)", "unstrained_cell_to_which_the_indices_refer": {"a_ang": 4.354, "b_ang": 4.354, "c_ang": 5.607, "alpha": 90.0, "beta": 90.0, "gamma": 120.0}, "bulk_modulus_at_fixed_shape_and_sites_GPa": 86, "atoms": [{"element": "Au", "neighbours_ang": "2 Au at 2.803, 6 Sn at 2.878", "bader_charge_e": -0.68}, {"element": "Sn", "neighbours_ang": "6 Au at 2.878", "bader_charge_e": 0.68}]}, "run_times": ["r²SCAN relaxation of the perfect crystal, in the DFT code (4 atoms): 34 s on 8 vCPUs (AMD EPYC).", "a search of paths of slip on the learned potential PET-MAD (24 atoms): 51 s on 16 vCPUs (AMD EPYC).", "r²SCAN single points of the perfect crystal, in the DFT code (40 atoms): 242 s on 8 vCPUs (AMD EPYC).", "r²SCAN relaxations and single points along a slip, in the DFT code, 25 runs (40 atoms): 276 to 1,065 s each on 16 vCPUs (AMD EPYC, AMD EPYC 9755, Intel Xeon).", "PBEsol search for the perfect crystal's volume, in the DFT code (4 atoms): 12 s on 8 vCPUs (AMD EPYC).", "PBEsol single points on r²SCAN's structures, in the DFT code (40 atoms): 218 s on 16 vCPUs (AMD EPYC).", "RPBE search for the perfect crystal's volume, in the DFT code (4 atoms): 20 s on 8 vCPUs (AMD EPYC).", "RPBE single points on r²SCAN's structures, in the DFT code (40 atoms): 306 s on 16 vCPUs (AMD EPYC).", "LDA search for the perfect crystal's volume, in the DFT code (4 atoms): 12 s on 8 vCPUs (AMD EPYC).", "LDA single points on r²SCAN's structures, in the DFT code (40 atoms): 280 s on 16 vCPUs (AMD EPYC)."]}